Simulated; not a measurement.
{"reaction": "GaF3 + SiF2 → Ga(SiF3)F2", "what": "Insertion in the gas: SiF2 inserts into the Ga–F bond.", "about": "One reaction of two uncharged molecules in the gas. The first is a precursor for atomic layer or chemical vapour deposition, a fragment of one or the product of its earlier exchanges, and the other a co-reactant, etchant, by-product or radical that it may meet. Such reactions run where doses overlap, and are only analogues of those on a surface. The reaction was listed by rule, so the same pair may react faster in another way, and its molecules may never have been made. Each is taken as a monomer, though some, such as BH3 and many of Al's, dimerise. Formulas show which atoms are joined, and no multiple bonds.", "method": {"program": "PySCF 2.15.1, in Gaussian basis sets with density fitting. Elements beyond Kr have scalar-relativistic core potentials, and lighter ones no relativity.", "search": "The learned potential OrbMol-v2 searched each molecule's shapes, conformers and spins. It sought the path from random guesses with the bonds half made, and by drawing the free molecules together, and followed each saddle down on both sides. Isomers of one complex are taken to interconvert freely.", "structures": "The lowest few forms of each molecule and the lowest path's saddles were relaxed in ωB97X-D3(BJ), in def2-TZVP with def2-SVP on C and H. So were that path's intermediates, and the reactants' complex and the deepest one where the potential binds them by over 34 kJ/mol, in one whole spin. That functional also gave the harmonic vibrations (by finite differences), the dipoles, the Mayer bond orders and the Hirshfeld charges, whose free atoms are spherical, spin-restricted Hartree–Fock ones.", "energies": "Single points on those structures in def2-TZVPD, with no counterpoise correction. ωB97M-V is the main method, and each molecule has the spin that is lowest in it. Open shells are unrestricted, and so is a singlet saddle, pair's complex or molecule with a partly filled d shell, where ωB97X-D3(BJ) finds that lower. Those states were tested for stability only in that functional, from which the others start. The d⁰ molecules of Cr, Ru and Os were tested too, unless a doubt says otherwise, but are taken as open shells only where all four functionals prefer that by 8 kJ/mol or more, since exact exchange favours it. Other singlet molecules are restricted and untested. r²SCAN has no exact exchange, and usually puts barriers too low. Spin–orbit coupling is left out, but for the levels of free O, OH and halogen atoms, which are from separate first-order PBE0 runs in our DFT code.", "CCSD(T)": "On restricted Hartree–Fock orbitals with a frozen core, in def2-TZVPP, plus MP2's change on going to def2-QZVPP. It isn't extrapolated to a complete basis. Transition metals' outer s and p shells, and the d shells of Ga to Br and In to I, are correlated in these valence bases with no counterpoise correction, which overbinds their saddles and complexes (by up to 26 kJ/mol, or 39%, in a few tests in MP2).", "thermal_terms": "Ideal gases at 1 bar, of rigid rotors with unscaled harmonic vibrations, each in one conformer. The entropy of modes under about 100 cm⁻¹ is damped by Grimme's formula. All the methods share these terms.", "rates": "Transition-state theory from the free reactants over each saddle, with Eckart's tunnelling. That is in series with their meeting, as hard spheres 5 Å across, and with the products' parting, by detailed balance with such a meeting (or for a single product, with its falling apart at kT/h). They're forward rates, in the limit of high pressure, with any complex in a steady state. An error of 10 kJ/mol changes one eightfold at 300 °C. The shared entropies' error can be tenfold too, and isn't in the spread."}, "known_errors": ["Against measurements on small molecules, ωB97M-V missed three of our five marks. Its reaction enthalpies are off by 7 kJ/mol on average (8%) in 27 cases with no transition metal, which passed, and by 20 (24%) in 14 with one, which missed. Its 16 rates of abstraction are off threefold on average, which passed. Its 12 other rates are off twentyfold, and their changes between like cases by 106%, which missed. The worst are its only two of transition metals: Ti(NMe2)4 with NH3 is ten million times too slow, for no known reason, and Fe(CO)4 with H2, which changes spin, 20,000 times too fast. Its 20 activation energies are off by 7 kJ/mol (42%), which missed. In that order CCSD(T), which lacks that Ti case, is off by 6%, 16%, elevenfold, eightfold and 21%. Four more cases have no calculated rate. Nearly all the rates are of silanes and germanes, and none is of Mo, W, Ru, Rh or Ir, nor of an exchange between centres, a silylation, an addition to an oxo or a transfer of O.", "In 47 random cases with a rate, most of them small, a separate search from other random starts gave one over ten times higher in 1 (2%), by 300,000 times, and over ten times lower in 2.", "DFT refines only the potential's lowest saddle for a stage, unless that fails. "], "molecules": {"GaF3": {"spin": "singlet", "reacting_bonds": ["Ga–F 1.73 Å, order 1.06"], "charges_e": ["Ga +0.83"], "dipole_D": 0.02, "symmetry_number": 6}, "SiF2": {"spin": "singlet", "dipole_D": 1.09, "symmetry_number": 2}, "Ga(SiF3)F2": {"spin": "singlet", "reacting_bonds": ["Ga–Si 2.37 Å, order 0.91", "Si–F 1.58 Å, order 1.18"], "charges_e": ["Ga +0.61", "Si +0.51"], "dipole_D": 1.43, "symmetry_number": 2}}, "the_parted_bond_in_the_product": "Ga–F 3.28 Å, order 0.00", "reaction_enthalpy_at_298_K_kJ_mol": {"ωB97M-V": -221.1, "PW6B95-D3(BJ)": -230.4, "PBE0-D3(BJ)": -241.8, "r²SCAN-D4": -251.1, "CCSD(T)": -232.0, "range": "30.0 kJ/mol, 13% of their mean size", "signs": "agree"}, "of_which_zero_point_kJ_mol": 8.9, "reaction_entropy_at_298_K_J_mol_K": -157.3, "ωB97M-V_reaction_free_energy_at_1_bar_kJ_mol": {"100 °C": -161.7, "200 °C": -145.1, "300 °C": -128.6, "400 °C": -112.1}, "paths": [{"whole_spin": "singlet", "tries": 64, "path": "The lowest found. A lower one may exist.", "stages": [{"no_barrier": "On the potential the free reactants can fall together into the product with no barrier. ωB97X-D3(BJ) single points at 24 places on that approach, from +0 to -263 kJ/mol over those molecules in their lowest spins, show none over 4 kJ/mol, though one between two of them wouldn't show, and that functional and basis tend to bind more than ωB97M-V does."}], "lowest_complexes_found": [{"what": "the reactants' complex", "enthalpy_over_the_free_reactants_at_298_K_kJ_mol": {"ωB97M-V": -100.8, "PW6B95-D3(BJ)": -99.2, "PBE0-D3(BJ)": -95.9, "r²SCAN-D4": -105.4, "range": "9.5 kJ/mol, 9% of their mean size", "signs": "agree"}, "entropy_at_298_K_J_mol_K": -157.3, "parting": ["Ga–F 1.90 Å, order 0.54"], "forming": ["Ga–Si 2.93 Å, order 0.06", "Si–F 1.87 Å, order 0.55"], "other_bonds_between_the_two": ["Ga–F 1.90 Å, order 0.54"], "charge_on_the_first_reactants_atoms_e": 0.01}]}], "rates": {"no_saddle": "The methods enter only by the reaction's free energy, so their agreement says nothing of the rate's error.", "°C": [100, 200, 300, 400], "log10_rate_constant_cm3_per_molecule_and_s": {"hard spheres": [-9.5, -9.4, -9.4, -9.3]}, "ωB97M-V_log10_chance_per_collision": [0.0, 0.0, 0.0, 0.0], "ωB97M-V_limited_at_300_°C_by": "the reactants' meeting, so this is only a ceiling, and the need to line up can make the real rate far lower"}, "doubts": ["A single product has to lose its energy in collisions, so at a reactor's low pressure the rate can be far lower, or the product may fall apart in another way."], "run_times": ["search over shapes, conformers and spins, with the learned potential OrbMol-v2, 3 runs (3 to 7 atoms): 10 to 19 s each on 4 vCPUs (AMD EPYC, Intel Xeon).", "ωB97X-D3(BJ) relaxations and vibrations, and single points in four functionals, in PySCF, 2 runs (3 to 4 atoms): 40 to 86 s each on 4 vCPUs (AMD EPYC, Intel Xeon).", "ωB97X-D3(BJ) relaxations and vibrations, and single points in four functionals, in PySCF (7 atoms): 218 s on 8 vCPUs (AMD EPYC).", "search for a reaction's path, with the learned potential OrbMol-v2 (7 atoms): 155 s on 16 vCPUs (AMD EPYC).", "ωB97X-D3(BJ) single points along a path, in PySCF (7 atoms): 171 s on 8 vCPUs (AMD EPYC).", "ωB97X-D3(BJ) relaxation of a complex, its vibrations, and single points in four functionals, in PySCF (7 atoms): 207 s on 8 vCPUs (AMD EPYC).", "CCSD(T) in a triple-zeta basis, and MP2 in that and a quadruple-zeta one, in PySCF, 2 runs (3 to 4 atoms): 43 to 91 s each on 4 vCPUs (AMD EPYC, Intel Xeon).", "CCSD(T) in a triple-zeta basis, and MP2 in that and a quadruple-zeta one, in PySCF (7 atoms): 941 s on 16 vCPUs (AMD EPYC)."]}